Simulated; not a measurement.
{"formula": "Tl2EuP4O12", "space_group": "I-4", "property": "magnetic ground state among collinear orders", "method": {"name": "r²SCAN", "program": "dft", "known_error": "On compounds whose moments are Eu's in our tests, it told rightly whether a magnet has a net moment or is an antiferromagnet in 40 of 65, gave a net moment to 25 of the 51 antiferromagnets, and gave moments to all 6 that have no magnetic order. Its competing phases and elements may have used any of our builds. Put on one zero, their energies agreed within 0.13 meV per atom in nine of ten, but about one magnetic run in fifty ended in another state."}, "notes": ["The moments are spins alone, and a site's is that within a sphere whose radius is about 0.4 of its atom's shortest bond.", "The values with spin–orbit coupling rest on a further run, with no atom moved and the spins started along c. All the others leave it out.", "r²SCAN can make the volume of a compound of divalent Eu 5% too small.", "r²SCAN puts europium's filled 4f states too high, so the real gap may be much wider than r²SCAN's.", "The ground state's two gaps alone don't show whether spin–orbit coupling has inverted the bands.", "With spin–orbit coupling a gap in r²SCAN is usually too narrow, unless the bands are inverted, so it needn't be nearer the real one than the gap without."], "caution": "Some of these results are doubtful; see the notes after them.", "structure": {"cell": {"a": 7.589, "c": 10.208}, "sites": [["Tl", "4e", 0, 0, 0.1676], ["Eu", "2c", 0, 0.5, 0.25], ["P", "8g", 0.1552, 0.2151, 0.531], ["O", "8g", 0.0512, 0.8101, 0.5667], ["O", "8g", 0.1214, 0.6805, 0.0464], ["O", "8g", 0.1877, 0.7493, 0.3428]], "relaxed_in": "r²SCAN", "starting_structure": "a guess, made by putting other elements into another crystal's structure, and relaxing or resizing it with learned potentials"}, "values": {"magnetic_order": "ferromagnetic", "kind_of_order_is_decided_in_this_method": false, "net_moment_μB_per_formula_unit": 7.0, "magnetisation_T": 0.28, "site_moments_μB": {"Eu": 6.76}, "with_spin_orbit": {"sizes_of_spin_moments_μB": {"Eu": 6.7}, "net_spin_moment_μB_per_formula_unit": 6.93}, "without_it_on_the_same_k_points": {"sizes_of_spin_moments_μB": {"Eu": 6.76}, "net_spin_moment_μB_per_formula_unit": 7.0}, "list_of_orders": [{"order": "parallel spins", "energy_meV_per_magnetic_atom": 0}, {"order": "spins opposed in half of the Eu–Eu pairs at 7.41 Å", "energy_meV_per_magnetic_atom": 0.4}, {"order": "spins opposed in all of the Eu–Eu pairs at 7.41 Å", "energy_meV_per_magnetic_atom": 0.5}]}, "ground_state": {"method": "r²SCAN", "program": "dft", "energy_above_hull_meV_per_atom": 3}, "notes_on_the_results": {"notes": ["By their coarse meshes of k-points, the list's energies can be several meV off.", "The magnetic order is undecided, since the lowest states are too close to rank with confidence. One of them has opposed spins and no net moment, and the values are for another. The spins lie 7.4 Å or more apart and hardly couple, so they would be paramagnetic at all but the lowest temperatures.", "This is the lowest state found from three collinear starts. The list's distances and energies, per Eu, are from rougher runs with fewer k-points, on the structure relaxed from parallel spins. With the full k-points, and relaxed only where that promised a gain, the best other state lies 0.4 meV per Eu higher."]}}